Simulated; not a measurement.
{"formula": "BaGa2Ge2", "space_group": "P-3m1", "property": "orbital make-up of the electronic states", "method": {"name": "r²SCAN, with Löwdin's projections of the states", "program": "our DFT code", "known_error": "In our tests on 61 crystals, our DFT code and VASP agreed within 0.05 eV on a centre and 1 point on a share nine times in ten, but another choice of orbitals often changes a share by 10 to 60% of itself, and typically moves a centre by 0.1 eV, or by 0.3 for an early metal's d and 0.7 for a metal's p."}, "notes": ["Our DFT code projects the states on free atoms' orbitals, made orthogonal by Löwdin's method, and our own script averages over energy, so counts and shares are approximate.", "A shell's centre is the mean energy of the middle 80% of its filled states, over all its element's atoms, and its marks are the means around their 10% and 90% points. Its count includes its share of the bonds, so a formally empty shell has one too.", "Energies are from the Fermi level, and states are counted down to −17 eV. A shell may have gaps between its marks, so its centre is a mean and needn't be a level. Weight in a distant band can pull a mark far out, and the centre too.", "Densities of states are of both spins, and are converged to about 5%, except beside narrow peaks and in dips. Those at the Fermi level are averaged over about 0.1 eV, so beside a steep edge they take in its tail.", "The rest of the states lies in shells that aren't named, such as most elements' outer s, or in no orbital, as between the atoms. Most metals' empty p shells aren't projected on, so their neighbours' counts and shares take in part of that weight.", "The empty d shell of Ba is projected on for the shares, and not for the counts.", "The d shell of Ba is wide enough to take in part of the neighbours' states, so its weight at the Fermi level can be too high.", "These states are calculated without spin–orbit coupling, which would split Ba 5p."], "caution": "The crystal's structure or ground state is in some doubt; see the notes after the results.", "structure": {"cell": {"a": 4.307, "c": 7.74}, "sites": [["Ba", "1a", 0, 0, 0], ["Ga", "2d", "1/3", "2/3", 0.3683], ["Ge", "2d", "1/3", "2/3", 0.7143]], "relaxed_in": "r²SCAN", "starting_structure": "a guess, made by putting other elements into a known structure and scaling its cell"}, "values": {"filled_shells": {"Ba 5p": {"electrons_per_atom": 5.9, "centre_eV": -13.83, "lower_mark_eV": -14.1, "upper_mark_eV": -12.9}, "Ga 4s": {"electrons_per_atom": 1.1, "centre_eV": -6.71, "lower_mark_eV": -10.5, "upper_mark_eV": -3.5}, "Ga 4p": {"electrons_per_atom": 1.9, "centre_eV": -4.11, "lower_mark_eV": -9.7, "upper_mark_eV": -1.1}, "Ge 4s": {"electrons_per_atom": 1.4, "centre_eV": -8.34, "lower_mark_eV": -10.9, "upper_mark_eV": -4.1}, "Ge 4p": {"electrons_per_atom": 3.3, "centre_eV": -2.65, "lower_mark_eV": -7.0, "upper_mark_eV": -0.7}}, "states_at_the_fermi_level_per_eV_per_atom": 0.15, "mean_states_per_eV_per_atom_in_ranges_from_the_fermi_level": {"−1.5 to 0 eV": 0.43, "−0.3 to 0 eV": 0.15, "0 to 0.3 eV": 0.16, "0 to 1.5 eV": 0.31}, "shares_at_the_fermi_level_percent": {"Ge 4p": 48, "Ga 4p": 16, "Ba 5d": 15, "Ga 4s": 13, "Ge 4s": 4, "the rest": 4}, "states_at_the_fermi_level_per_eV_per_atom_of_its_element": {"Ba 5d": 0.11, "Ga 4s": 0.049, "Ga 4p": 0.061, "Ge 4s": 0.015, "Ge 4p": 0.18}}, "ground_state": {"method": "r²SCAN", "program": "our DFT code", "energy_above_hull_meV_per_atom": 93, "magnetic_order": "none"}, "notes_on_the_results": {"notes": ["Within 1.5 eV of the Fermi level the density of states, per eV and atom and averaged over about 0.1 eV, is highest (0.60) at −1.40 eV. Within 1.5 eV of the Fermi level it is lowest (0.14) at −0.05 eV.", "The remaining notes are on the crystal's structure and ground state.", "The crystal lies 93 meV per atom above another structure of this formula, one built by analogy with a form of BaAl₂Ge₂, in space group Pnma."]}, "run_times": {"this_property": ["Our DFT code, r²SCAN single point with density of states, 2 runs (5 atoms, 500 k-points, 2,916-point k-mesh for the density of states): 21 to 41 s each on 4 vCPUs.", "Of these, the runs added for the analysis of the shells (methods run: r²SCAN) used 2.7 vCPU-minutes.", "Of these, the runs added for the analysis of the Fermi level (methods run: r²SCAN) used 84 vCPU-seconds.", "A calculation may also rest on runs that weren't added for it."]}}